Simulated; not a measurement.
{"material": "P6/mmm BaAg₅(10-10) on R-3m KLaS₂(10-14)", "family": "metals on semiconductors and insulators", "design": {"substrate": "KLaS2", "film": "BaAg5", "fit": 1}, "method": "One abrupt interface between two stoichiometric slabs in vacuum, at 0 K, with the film strained to the substrate. Indices are on the axes of each space group's standard setting. Each crystal was relaxed beforehand in r²SCAN+rVV10 in VASP. The learned potential PET-MAD ranked its faces and endings, and with D3 chose the arrangement, and but for magnetic metals and some other magnets set the film's thinning and inner displacements and each slab's far face, which DFT holds as they are. r²SCAN+rVV10 in our DFT code (PAW, 480 eV, dipole correction) relaxed up to 6 Å on each side of the interface, and the same atoms of each slab alone, for up to three pairs of endings. The values are those of the pair with the highest work of separation less the cost of its two cuts, which is the potential's less what the bare slabs gain in DFT. Band edges are those of the unstrained bulk crystals in HSE06, plus any spin–orbit shift from r²SCAN in VASP, lined up by the atoms' potentials in each slab's middle, and followed to the interface along any field there.", "check_against_measurements": {"summary": "The barriers were compared with published measurements on 249 pairs, whatever face was measured and with a pair's two barriers related by its measured gap, and were 0.45 eV off for electrons and 0.53 for holes (root mean square), with the largest misses on wide gaps. Their differences between two substrates under one metal beat predicting none, though for electrons only narrowly without the gaps of over 5 eV, but those between two metals on one substrate didn't: they were 0.44 eV off against 0.38, though 70% of those measured at 0.2 eV or more had the right sign. The works were compared with those of 62 pairs, mostly from liquid drops on ceramics or glass and then raised by 28% (the median by which the solid metals' calculated surface energies exceed their liquids' measured surface tensions), and were 0.76 J/m² too high on average, most of all on nitrides, SiC and diamond, and their differences were worse than predicting none (1.04 against 0.54 J/m²). The dipole is unchecked. Where two metals' barriers were calculated to differ by 0.65 eV or more, the measured difference was typically a third of that, so a ranking of metals is the calculation's, and may not hold in real contacts. The 25 electron barriers that were calculated at 0.6 eV or less, with 1.5 eV or more for holes, were 0.5 eV too low on average. About a fifth of the library was added after this comparison: most of its magnets, ordered alloys and semimetals, every crystal of over 24 atoms, and those with Pr, Nd or a noble gas. Eleven electron barriers with those metals, seven of them Cr's, were then 0.77 eV off, or 0.43 without Cr on BN, which was 2.2 eV too low. Three more were stopped unfinished.", "properties": {"electron barrier": {"bar": "missed, with an error in a change of substrate of 0.63 eV, against a bar of 0.40 and 1.31 for predicting no change", "least_change_taken_as_resolved": "0.65 eV"}, "hole barrier": {"bar": "missed, with an error in a change of substrate of 0.80 eV, against a bar of 0.40 and 1.71 for predicting no change", "least_change_taken_as_resolved": "0.8 eV"}}, "failed": {"a barrier's change between two metals on one substrate": "an error of 0.44 eV, against a bar of 0.40 and 0.38 for predicting no change", "work of separation": "an error in a change of 1.04 J/m², against a bar of 0.45 and 0.54 for predicting no change"}}, "known_limit": "Against measurements of liquid metals on crystals with a gap, this method's works of separation did worse than predicting no change. They are those of ideal, clean faces, and can be many times the measured ones, above all on diamond, SiC and nitrides. Our DFT code often warns that a k-mesh, which is shifted off Γ, lacks the crystal's symmetry. For 107 bulk crystals with that warning, the HSE06 gaps were within 0.1 eV of VASP's. Its effect on the slabs is untested.", "warnings": ["Nothing tests how far the two crystals would react in time, or whether this interface could be grown. Other faces, endings or oxygen contents can give very different values."], "substrate": {"formula": "KLaS2", "space_group": "R-3m", "lattice_lengths_A": [4.272, 4.272, 21.785], "face": "(10-14)", "cells_in_the_ending": 1, "outer_planes_before_relaxing": "KLaS, S at 0.3 Å", "on_the_relaxed_bare_face": "each element's outermost atom lies at a depth of 0.0 Å for S, 0.0 Å for K and 0.2 Å for La", "hse06_gap_eV": 3.45, "r2scan_rvv10_gap_without_spin_orbit_coupling_eV": 2.95, "spin_orbit_coupling_included": true, "bare_ionisation_energy_eV": 5.45, "bare_electron_affinity_eV": 2.01}, "film": {"formula": "BaAg5", "space_group": "P6/mmm", "lattice_lengths_A": [5.825, 5.825, 4.541], "face": "(10-10)", "cells_in_the_ending": 1, "outer_planes_before_relaxing": "Ag, Ag₂ at 0.8 Å, Ag at 1.7 Å", "on_the_relaxed_bare_face": "each element's outermost atom lies at a depth of 0.0 Å for Ag and 3.3 Å for Ba", "note": "The lattice lengths are the unstrained crystal's, and the bare levels the strained film's.", "bare_work_function_eV": 4.12}, "fit": "6 cells of BaAg₅(10-10) on 4 of KLaS₂(10-14), with [0001] along [20-2-1], in 150.0 Å² and 204 atoms; the film is strained by −2.2% and −3.3% in the plane and +3.8% along its normal", "values": {"electron_barrier_eV": 1.11, "hole_barrier_eV": 2.33, "work_of_separation_J_per_m2": 0.74, "shortest_distance_across_A": 2.51, "interface_dipole_eV": 1.0}, "standard_errors": {}, "definitions": {"electron_barrier_eV": "The substrate's conduction edge less the Fermi level.", "hole_barrier_eV": "The Fermi level less the substrate's valence edge.", "work_of_separation_J_per_m2": "The energy to part the interface into two relaxed slabs, with the film still strained.", "shortest_distance_across_A": "The shortest distance between an atom of the substrate and one of the film.", "interface_dipole_eV": "How far joining raises the film's levels against the substrate's, from where a common vacuum level puts them."}, "search": ["the learned potential PET-MAD, with D3's dispersion, relaxed 32 placings of 2 pairs of endings, and has a work of separation of 0.71 J/m² for this one", "KLaS₂ ends, before relaxing and in one cell of its face, in KLaS, S at 0.3 Å", "BaAg₅ ends, before relaxing and in one cell of its face, in Ag, Ag₂ at 0.8 Å, Ag at 1.7 Å"], "other_endings": ["in the same DFT with BaAg₅ ending in BaAg, Ag at 1.7 Å, Ag₂ at 2.5 Å, which ranks 0.10 J/m² behind: electron barrier 0.38 eV, hole barrier 3.06 eV, dipole +0.37 eV and work of separation 0.64 J/m², with a bare work function of 2.76 eV for BaAg₅ and Ba–S nearest across (its joined cell's furthest atom, of La, moved 0.37 Å)"], "bonding": "shortest distance across 2.51 Å (Ag–S, the film's atom first); contacts within 1.17 times their covalent radii and 0.7 Å of both atoms' shortest: Ag–S 4.0 per nm² at 2.51–2.76 Å, Ag–La 6.0 per nm² at 3.39–4.07 Å, Ag–K 4.7 per nm² at 3.41–3.91 Å", "structure": {"cell_A": [[0.0, 8.779, 0.0], [-17.088, 0.0, 0.0], [0.0, 0.0, 44.8]], "symbols": "S K La S S K La S S K La S S K La S S K La S S K La S S K La S S K La S S K La S S K La S S K La S S K La S S K La S S K La S S K La S S K La S S K La S S K La S S K La S S K La S S K La S S K La S S K La S S K La S Ba Ag Ag Ag Ag Ag Ba Ag Ag Ag Ag Ag Ba Ag Ag Ag Ag Ag Ba Ag Ag Ag Ag Ag Ba Ag Ag Ag Ag Ag Ba Ag Ag Ag Ag Ag Ba Ag Ag Ag Ag Ag Ba Ag Ag Ag Ag Ag Ba Ag Ag Ag Ag Ag Ba Ag Ag Ag Ag Ag Ba Ag Ag Ag Ag Ag Ba Ag Ag Ag Ag Ag Ba Ag Ag Ag Ag Ag Ba Ag Ag Ag Ag Ag Ba Ag Ag Ag Ag Ag Ba Ag Ag Ag Ag Ag Ba Ag Ag Ag Ag Ag Ba Ag Ag Ag Ag Ag", "substrate_atoms": 96, "positions_from_the_learned_potential_A": [[-12.82, 0.87, 6.54], [-10.68, 7.2, 6.59], [-10.68, 2.69, 6.78], [-12.82, 4.71, 6.82], [-10.68, 2.88, 9.58], [-12.82, 0.46, 9.69], [-12.82, 4.88, 9.68], [-10.69, 6.84, 9.84], [-12.82, 4.97, 12.59], [-10.68, 2.54, 12.74], [-10.68, 6.93, 12.74], [-12.82, 0.12, 12.9], [-10.68, 7.05, 15.65], [-12.82, 4.62, 15.81], [-12.82, 0.23, 15.81], [-10.68, 2.2, 15.96], [-12.82, 0.33, 18.69], [-10.67, 6.68, 18.8], [-10.68, 2.31, 18.84], [-12.83, 4.27, 18.97], [-10.68, 2.44, 21.67], [-12.71, 8.76, 21.81], [-12.76, 4.44, 21.84], [-10.67, 6.31, 21.93], [-8.54, 0.87, 6.54], [-6.41, 7.2, 6.59], [-6.41, 2.69, 6.78], [-8.55, 4.71, 6.82], [-6.41, 2.88, 9.58], [-8.55, 0.46, 9.69], [-8.55, 4.88, 9.68], [-6.41, 6.84, 9.84], [-8.54, 4.97, 12.59], [-6.41, 2.54, 12.74], [-6.41, 6.93, 12.74], [-8.54, 0.12, 12.9], [-6.41, 7.05, 15.65], [-8.54, 4.62, 15.81], [-8.54, 0.23, 15.81], [-6.41, 2.2, 15.96], [-8.54, 0.33, 18.69], [-6.4, 6.69, 18.85], [-6.41, 2.29, 18.87], [-8.53, 4.27, 18.98], [-6.44, 2.43, 21.77], [-8.64, 8.76, 21.81], [-8.59, 4.43, 21.85], [-6.44, 6.31, 22.01], [-4.27, 0.87, 6.54], [-2.13, 7.2, 6.59], [-2.14, 2.69, 6.78], [-4.27, 4.71, 6.82], [-2.14, 2.88, 9.58], [-4.27, 0.46, 9.69], [-4.27, 4.88, 9.68], [-2.14, 6.84, 9.84], [-4.27, 4.97, 12.59], [-2.14, 2.54, 12.74], [-2.14, 6.93, 12.74], [-4.27, 0.12, 12.9], [-2.14, 7.05, 15.65], [-4.27, 4.62, 15.81], [-4.27, 0.23, 15.81], [-2.14, 2.2, 15.96], [-4.27, 0.33, 18.72], [-2.13, 6.69, 18.8], [-2.13, 2.29, 18.88], [-4.28, 4.26, 19.09], [-2.13, 2.43, 21.72], [-4.32, 8.75, 22.0], [-4.29, 4.42, 21.96], [-2.13, 6.29, 21.82], [-17.09, 0.87, 6.54], [-14.95, 7.2, 6.59], [-14.95, 2.69, 6.78], [-0.0, 4.71, 6.82], [-14.95, 2.88, 9.58], [-0.0, 0.46, 9.69], [-0.0, 4.88, 9.68], [-14.96, 6.84, 9.84], [-17.09, 4.97, 12.59], [-14.95, 2.54, 12.74], [-14.95, 6.93, 12.74], [-17.09, 0.12, 12.9], [-14.95, 7.05, 15.65], [-17.09, 4.62, 15.81], [-17.09, 0.23, 15.81], [-14.95, 2.2, 15.96], [-17.08, 0.33, 18.72], [-14.95, 6.69, 18.83], [-14.95, 2.29, 18.88], [-17.08, 4.26, 19.08], [-14.9, 2.43, 21.79], [-17.03, 8.75, 21.99], [-17.06, 4.42, 21.96], [-14.93, 6.32, 21.96], [-13.5, 2.28, 38.26], [-16.36, 4.48, 38.09], [-16.35, 2.28, 36.37], [-14.91, 4.47, 35.57], [-12.1, 4.47, 35.57], [-13.5, 2.28, 34.72], [-16.35, 2.28, 32.97], [-13.5, 4.47, 32.97], [-13.5, 2.28, 31.22], [-12.08, 4.47, 30.35], [-14.93, 4.47, 30.35], [-10.66, 2.28, 29.48], [-13.48, 2.29, 27.7], [-16.32, 4.48, 27.78], [-16.39, 2.28, 25.98], [-14.95, 4.45, 25.24], [-12.17, 4.5, 25.19], [-13.62, 2.25, 24.24], [-7.81, 2.28, 38.26], [-10.66, 4.48, 38.09], [-10.65, 2.28, 36.37], [-9.22, 4.47, 35.57], [-6.4, 4.47, 35.57], [-7.81, 2.28, 34.72], [-10.66, 2.28, 32.97], [-7.81, 4.47, 32.97], [-7.81, 2.28, 31.22], [-6.38, 4.47, 30.35], [-9.23, 4.47, 30.35], [-4.96, 2.28, 29.48], [-7.84, 2.3, 27.68], [-10.66, 4.47, 27.69], [-10.73, 2.26, 25.77], [-9.14, 4.39, 25.19], [-6.37, 4.51, 25.23], [-7.56, 2.25, 24.2], [-2.11, 2.28, 38.26], [-4.97, 4.48, 38.09], [-4.96, 2.28, 36.37], [-3.52, 4.47, 35.57], [-0.7, 4.47, 35.57], [-2.11, 2.28, 34.72], [-4.96, 2.28, 32.97], [-2.11, 4.47, 32.97], [-2.11, 2.28, 31.22], [-0.69, 4.47, 30.35], [-3.54, 4.47, 30.35], [-16.35, 2.28, 29.48], [-2.13, 2.3, 27.75], [-4.99, 4.46, 27.77], [-4.95, 2.27, 25.9], [-3.48, 4.47, 25.3], [-0.74, 4.46, 25.29], [-2.13, 2.27, 24.25], [-13.5, 6.67, 38.26], [-16.36, 0.09, 38.09], [-16.35, 6.67, 36.37], [-14.91, 0.08, 35.57], [-12.1, 0.08, 35.57], [-13.5, 6.67, 34.72], [-16.35, 6.67, 32.97], [-13.5, 0.09, 32.97], [-13.5, 6.67, 31.22], [-12.08, 0.09, 30.35], [-14.93, 0.09, 30.35], [-10.66, 6.67, 29.48], [-13.46, 6.66, 27.7], [-16.33, 0.08, 27.79], [-16.39, 6.66, 25.95], [-14.93, 0.09, 25.31], [-12.19, 0.02, 25.26], [-13.71, 6.68, 24.23], [-7.81, 6.67, 38.26], [-10.66, 0.09, 38.09], [-10.65, 6.67, 36.37], [-9.22, 0.08, 35.57], [-6.4, 0.08, 35.57], [-7.81, 6.67, 34.72], [-10.66, 6.67, 32.97], [-7.81, 0.09, 32.97], [-7.81, 6.67, 31.22], [-6.38, 0.09, 30.35], [-9.23, 0.09, 30.35], [-4.96, 6.67, 29.48], [-7.84, 6.67, 27.73], [-10.66, 0.08, 27.71], [-10.58, 6.66, 25.73], [-9.13, 0.14, 25.26], [-6.38, 0.04, 25.31], [-7.75, 6.68, 24.27], [-2.11, 6.67, 38.26], [-4.97, 0.09, 38.09], [-4.96, 6.67, 36.37], [-3.52, 0.08, 35.57], [-0.7, 0.08, 35.57], [-2.11, 6.67, 34.72], [-4.96, 6.67, 32.97], [-2.11, 0.09, 32.97], [-2.11, 6.67, 31.22], [-0.69, 0.09, 30.35], [-3.54, 0.09, 30.35], [-16.35, 6.67, 29.48], [-2.1, 6.68, 27.78], [-4.98, 0.1, 27.8], [-4.89, 6.66, 26.02], [-3.47, 0.08, 25.36], [-0.76, 0.09, 25.36], [-2.1, 6.68, 24.29]], "relaxed_positions_A": [[-12.82, 0.87, 6.54], [-10.68, 7.2, 6.59], [-10.68, 2.69, 6.78], [-12.82, 4.71, 6.82], [-10.68, 2.88, 9.58], [-12.82, 0.46, 9.69], [-12.82, 4.88, 9.68], [-10.69, 6.84, 9.84], [-12.82, 4.97, 12.59], [-10.68, 2.54, 12.74], [-10.68, 6.93, 12.74], [-12.82, 0.12, 12.9], [-10.68, 7.05, 15.65], [-12.82, 4.62, 15.81], [-12.82, 0.23, 15.81], [-10.68, 2.2, 15.96], [-12.82, 0.34, 18.69], [-10.68, 6.69, 18.83], [-10.68, 2.31, 18.84], [-12.83, 4.27, 18.98], [-10.68, 2.45, 21.69], [-12.73, 8.77, 21.82], [-12.76, 4.45, 21.82], [-10.67, 6.32, 22.01], [-8.54, 0.87, 6.54], [-6.41, 7.2, 6.59], [-6.41, 2.69, 6.78], [-8.55, 4.71, 6.82], [-6.41, 2.88, 9.58], [-8.55, 0.46, 9.69], [-8.55, 4.88, 9.68], [-6.41, 6.84, 9.84], [-8.54, 4.97, 12.59], [-6.41, 2.54, 12.74], [-6.41, 6.93, 12.74], [-8.54, 0.12, 12.9], [-6.41, 7.05, 15.65], [-8.54, 4.62, 15.81], [-8.54, 0.23, 15.81], [-6.41, 2.2, 15.96], [-8.54, 0.34, 18.69], [-6.39, 6.7, 18.86], [-6.4, 2.29, 18.88], [-8.53, 4.27, 18.98], [-6.45, 2.42, 21.78], [-8.63, 8.77, 21.83], [-8.59, 4.44, 21.83], [-6.44, 6.33, 22.02], [-4.27, 0.87, 6.54], [-2.13, 7.2, 6.59], [-2.14, 2.69, 6.78], [-4.27, 4.71, 6.82], [-2.14, 2.88, 9.58], [-4.27, 0.46, 9.69], [-4.27, 4.88, 9.68], [-2.14, 6.84, 9.84], [-4.27, 4.97, 12.59], [-2.14, 2.54, 12.74], [-2.14, 6.93, 12.74], [-4.27, 0.12, 12.9], [-2.14, 7.05, 15.65], [-4.27, 4.62, 15.81], [-4.27, 0.23, 15.81], [-2.14, 2.2, 15.96], [-4.27, 0.34, 18.72], [-2.13, 6.69, 18.8], [-2.13, 2.3, 18.88], [-4.28, 4.26, 19.11], [-2.13, 2.42, 21.73], [-4.31, 8.75, 22.03], [-4.29, 4.42, 21.98], [-2.13, 6.31, 21.82], [-17.09, 0.87, 6.54], [-14.95, 7.2, 6.59], [-14.95, 2.69, 6.78], [-0.0, 4.71, 6.82], [-14.95, 2.88, 9.58], [-0.0, 0.46, 9.69], [-0.0, 4.88, 9.68], [-14.96, 6.84, 9.84], [-17.09, 4.97, 12.59], [-14.95, 2.54, 12.74], [-14.95, 6.93, 12.74], [-17.09, 0.12, 12.9], [-14.95, 7.05, 15.65], [-17.09, 4.62, 15.81], [-17.09, 0.23, 15.81], [-14.95, 2.2, 15.96], [-17.09, 0.34, 18.72], [-14.96, 6.7, 18.84], [-14.95, 2.29, 18.88], [-17.07, 4.26, 19.1], [-14.89, 2.43, 21.8], [-17.04, 8.76, 22.02], [-17.06, 4.42, 21.98], [-14.92, 6.33, 21.98], [-13.5, 2.28, 38.29], [-16.36, 4.47, 38.11], [-16.35, 2.28, 36.4], [-14.92, 4.47, 35.59], [-12.1, 4.47, 35.59], [-13.51, 2.28, 34.74], [-16.36, 2.28, 32.99], [-13.51, 4.47, 32.99], [-13.51, 2.28, 31.25], [-12.08, 4.47, 30.37], [-14.93, 4.47, 30.37], [-10.66, 2.28, 29.5], [-13.48, 2.28, 27.69], [-16.32, 4.47, 27.79], [-16.39, 2.27, 25.92], [-14.94, 4.45, 25.25], [-12.17, 4.49, 25.23], [-13.63, 2.25, 24.25], [-7.81, 2.28, 38.29], [-10.66, 4.47, 38.11], [-10.66, 2.28, 36.4], [-9.22, 4.47, 35.59], [-6.4, 4.47, 35.59], [-7.81, 2.28, 34.74], [-10.66, 2.28, 32.99], [-7.81, 4.47, 32.99], [-7.81, 2.28, 31.25], [-6.39, 4.47, 30.37], [-9.24, 4.47, 30.37], [-4.96, 2.28, 29.5], [-7.85, 2.29, 27.68], [-10.66, 4.47, 27.72], [-10.72, 2.27, 25.77], [-9.14, 4.4, 25.23], [-6.38, 4.5, 25.24], [-7.59, 2.25, 24.22], [-2.11, 2.28, 38.29], [-4.97, 4.47, 38.11], [-4.96, 2.28, 36.4], [-3.52, 4.47, 35.59], [-0.71, 4.47, 35.59], [-2.12, 2.28, 34.74], [-4.96, 2.28, 32.99], [-2.12, 4.47, 32.99], [-2.12, 2.28, 31.25], [-0.69, 4.47, 30.37], [-3.54, 4.47, 30.37], [-16.36, 2.28, 29.5], [-2.12, 2.28, 27.73], [-4.99, 4.46, 27.79], [-4.95, 2.27, 25.87], [-3.49, 4.46, 25.32], [-0.75, 4.46, 25.32], [-2.12, 2.27, 24.28], [-13.5, 6.67, 38.29], [-16.36, 0.08, 38.11], [-16.35, 6.67, 36.4], [-14.92, 0.08, 35.59], [-12.1, 0.08, 35.59], [-13.51, 6.67, 34.74], [-16.36, 6.67, 32.99], [-13.51, 0.08, 32.99], [-13.51, 6.67, 31.25], [-12.08, 0.08, 30.37], [-14.93, 0.08, 30.37], [-10.66, 6.67, 29.5], [-13.47, 6.67, 27.7], [-16.34, 0.08, 27.8], [-16.39, 6.66, 25.93], [-14.93, 0.08, 25.31], [-12.17, 0.03, 25.25], [-13.69, 6.67, 24.25], [-7.81, 6.67, 38.29], [-10.66, 0.08, 38.11], [-10.66, 6.67, 36.4], [-9.22, 0.08, 35.59], [-6.4, 0.08, 35.59], [-7.81, 6.67, 34.74], [-10.66, 6.67, 32.99], [-7.81, 0.08, 32.99], [-7.81, 6.67, 31.25], [-6.39, 0.08, 30.37], [-9.24, 0.08, 30.37], [-4.96, 6.67, 29.5], [-7.84, 6.67, 27.72], [-10.66, 0.08, 27.72], [-10.59, 6.65, 25.76], [-9.15, 0.12, 25.25], [-6.39, 0.04, 25.31], [-7.75, 6.67, 24.28], [-2.11, 6.67, 38.29], [-4.97, 0.08, 38.11], [-4.96, 6.67, 36.4], [-3.52, 0.08, 35.59], [-0.71, 0.08, 35.59], [-2.12, 6.67, 34.74], [-4.96, 6.67, 32.99], [-2.12, 0.08, 32.99], [-2.12, 6.67, 31.25], [-0.69, 0.08, 30.37], [-3.54, 0.08, 30.37], [-16.36, 6.67, 29.5], [-2.1, 6.68, 27.76], [-4.98, 0.1, 27.8], [-4.91, 6.66, 25.98], [-3.48, 0.08, 25.34], [-0.76, 0.08, 25.34], [-2.11, 6.66, 24.3]], "largest_force_eV_per_A": 0.028}, "run_times": ["structure search with the learned potential PET-MAD and D3 (204 atoms): 291 s on 16 vCPUs (AMD EPYC).", "r²SCAN+rVV10 potentials and edges of a bulk crystal in our DFT code (4 atoms): 7 s on 16 vCPUs (AMD EPYC).", "HSE06 band edges of a bulk crystal in our DFT code (4 atoms): 8 s on 16 vCPUs (AMD EPYC).", "r²SCAN+rVV10 relaxation of a slab in our DFT code, 5 runs (96 to 204 atoms): 57 to 802 s each on 16 vCPUs (AMD EPYC, Intel Xeon).", "r²SCAN+rVV10 single point of a slab in our DFT code, 2 runs (204 atoms): 268 to 287 s each on 60 vCPUs (Intel Xeon).", "r²SCAN+rVV10 single point of a slab in our DFT code, 3 runs (96 to 108 atoms): 109 to 228 s each on 16 vCPUs (AMD EPYC)."]}